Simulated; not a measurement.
{"film": "amorphous In–Ga oxide (In:Ga = 1:5)", "defect": "one added Cl", "series": "Added Cl atoms in amorphous In–Ga oxide (In:Ga = 1:5), from site to site", "method": "Plane-wave PAW DFT in our DFT code, at the one k-point (¼, ¼, ¼) and at the film's own fixed lattice. r²SCAN found the structures, with the middle of a smooth cutoff at 330 eV in the searches and then at 540 eV. HSE06, DD-PBE0 and HISS are single points at those structures, at 510 eV. DD-PBE0 has 1/ε∞ = 0.298 of exact exchange, by the film's calculated ε∞, and HISS is a double range-separated hybrid. An even number of electrons was relaxed without spin, and then tested for a lower magnetic state in r²SCAN, but not in the hybrids. \"HSE06, relaxed\" is no single point, but has each structure converged again in HSE06. At each charge DFT relaxed starting structures about the site. Where a first round of those gave a form of the wanted sort, with an even number of electrons, a learned potential proposed more. The lowest form of that sort was taken, which needn't be the lowest in the cell. Where hops were searched, it then settled, step by step, into any lower minimum that it reaches with its charge kept, either over less than 0.2 eV or, if that minimum is no hop away, by a way no higher than its lowest hop. The film wasn't annealed about it. Only the ion Cl⁻ was searched, between the film's atoms or in the place of an O that it pushes out. The first starts lay within about 3.5 Å of the chosen O, and were followed wherever they relaxed to. A hop moves the defect by over 1.5 Å, or changes which anions are bonded to each other. It keeps its charge all the way, and in r²SCAN has a barrier back of at least 0.15 eV. Ways on which the charge leaves for a band weren't aimed at, and don't count. A move of under 2.5 Å counts only if the ion both loses a metal and gains one. Changing places with an O was hardly searched. A hop may only cross the void that it's in, and leaving that can take several times as much, so the lowest doesn't show how mobile it is. A hop's barrier is r²SCAN's highest saddle over the start, with no zero-point energy or correction for images. Where it has several, those within 0.1 eV of that one were tested too, and some lower ones, as where its prefactor is large. Its rate adds the waiting time over any of them that lengthens the wait by a quarter or more in some method. An untested one may still be the slowest. A rate is along that one way, and counts no time in any minimum but the start. A hop's end may fall further. A single hop may be undone, so these aren't the activation energies of diffusion. Climbing-image nudged elastic bands (NEBs) ran towards the likeliest neighbouring minima. A saddle was sought at each hump, and any that converged was relaxed down both sides, until saddles, or NEBs with no hump, joined the two ends, or a few rounds had run. The lowest hops found are given, with each sort of end in turn. Rates are from harmonic transition-state theory with quantum modes and no thermal expansion, times Skodje and Truhlar's tunnelling factor for a parabolic barrier. A prefactor is one saddle's rate divided by exp(−barrier/kT), so it includes the zero-point energy, which the barrier leaves out. Every method's rate has r²SCAN's prefactor, in which any other mode within 15 cm⁻¹ of zero counts as 15. The modes are the whole cell's, at the lower cutoff. Structures and charges are r²SCAN's. A way that was still unjoined after a few rounds of NEBs was dropped, unless those put it under every joined hop, in which case more were run. In, Ga and Zn count as bonded to O, F or N within 2.65, 2.35 and 2.5 Å, and to Cl within 0.35 more. Two anions are bonded within 2.1 Å, or 2.3 with Cl. A metal's count of O leaves out an added O₂. Its bond to O is broken or made if it passes that length by 0.15 Å on both sides.", "film's_making": "The film is modelled by 8 cubic, periodic and stoichiometric cells of 180 atoms, with no surface and no hydrogen of their own. A learned potential cooled each from a melt, at 10 K/ps from 1,900 to 700 K, at no pressure. r²SCAN relaxed the cells to zero pressure, though a cube keeps a shear stress of about 1 GPa, and aged them: it put a vacancy (neutral, and +2) or a proton at each O, or a hydride beside each metal atom, relaxed, undid that and relaxed again, and kept any form that was over 0.04 eV lower with no O–O or metal–metal bond. A wider search can still find lower ones. A sputtered or ALD film isn't made so, and its structure may differ.", "known_errors": "At 14 sites of seven such defects in two compositions, r²SCAN's search was repeated with about twice the starts and paths. Two, of F and Cl in an O's place, found lower starts and hadn't ended. Of the others' 14 lowest barriers, eight stayed within 0.05 eV, and six fell, by 3 to 23%, so a lower hop is often missed. Converged again in cells four times as large, in r²SCAN at the lower cutoff, 13 barriers moved by 0.06 eV (root mean square; 4% of their mean), and one of them by about 20%. Another, which moves 26 atoms, didn't converge there. At the same structures, 94 r²SCAN barriers, none of them O₂'s, differed in VASP by 0.05 eV (root mean square; 4% of their mean), and the oxide ion's by 9%. Against the RPA at the same structures, 131 barriers of F, Cl, N₂ and the oxide ion differed by 8% in r²SCAN, 4% in HSE06, 5% in DD-PBE0 and 14% in HISS (root mean squares, over their mean of 1.3 eV). These defects' prefactors weren't tested, and nor was the harmonic approximation.", "lab_check": "We know of no measured barrier or rate that is surely this defect's, so these values are unchecked.", "cell": {"atoms": "In12 Ga60 O108", "side_Å": 12.97, "film's_density_g/cm³": 5.5}, "site": "cell 1, site 81, an O that was chosen at random, apart from its cell's others", "charges": [{"charge": "−1", "start": {"it_is": "a chloride ion", "its_anions": [{"atom": "Cl", "its_metals_(and_how_many_O_each_has)": "In at 2.58 Å (4 O), Ga at 2.65 Å (4 O)", "Bader_charge_e": -0.69}]}, "search": "42 relaxations at neighbouring places, 42 NEBs and 38 saddles, some of which may be the same", "hops": [{"hop": "Cl moves to another place", "its_move_Å": 1.71, "its_metals": {"kept": "none", "lost": "InGa", "gained": "InGa"}, "saddles_on_the_way": 2, "film's_change": {"furthest_move": "O by 2.43 Å", "move_over_0.5_Å": "6 O, 1 Cl and 1 In", "bonds_broken": "1 In–O and 4 Ga–O", "bonds_made": "2 In–O and 7 Ga–O"}, "saddle": {"its_unstable_mode_moves_most": "O", "its_anions": [{"atom": "Cl", "its_metals_(and_how_many_O_each_has)": "Ga at 2.43 Å (5 O), In at 2.54 Å (5 O)", "Bader_charge_e": -0.67}], "moving_O's_metals": "Ga at 1.78 Å (5 O), In at 2.01 Å (6 O)", "atoms_within_3.5_Å_of_the_moving_O_xyz": "O 0.00 0.00 0.00; Ga -0.90 1.07 1.11; In 0.24 -1.72 -1.02; O 0.53 0.07 -2.41; Ga -0.89 1.15 -2.08; O -0.86 2.35 -0.63; O -0.87 0.04 2.69; O -2.78 0.75 0.44; O 2.35 -0.81 1.58; O 0.67 2.20 1.90; O 2.60 1.51 0.21; O 0.55 -2.88 0.73; O -1.90 -2.23 -0.77; Ga 1.95 0.88 2.22; In 3.11 -0.38 -0.41; In 1.23 3.02 -0.24; O 2.26 -1.87 -1.54; Ga -3.19 -1.01 -0.25; Ga 1.54 -2.30 2.12", "imaginary_wavenumber_cm⁻¹": 126}, "end": {"it_is": "a chloride ion", "its_anions": [{"atom": "Cl", "its_metals_(and_how_many_O_each_has)": "In at 2.40 Å (4 O), Ga at 2.47 Å (5 O)", "Bader_charge_e": -0.65}]}, "end_over_the_start_eV": {"r²SCAN": 0.89, "HSE06": 1.06, "DD-PBE0": 1.14, "HISS": 1.33, "HSE06, relaxed": 1.07}, "barrier_eV": {"r²SCAN": 1.47, "HSE06": 1.55, "DD-PBE0": 1.57, "HISS": 1.62, "HSE06, relaxed": 1.55}, "barrier's_range_across_methods": {"eV": 0.15, "percent_of_their_mean": 9}, "zero-point_change_eV": -0.03, "rates": {"100 °C": {"prefactor_THz": 32.0, "log10_of_the_rate_per_second": {"r²SCAN": -6.4, "HSE06": -7.4, "DD-PBE0": -7.7, "HISS": -8.4, "HSE06, relaxed": -7.5}, "range_in_decades": 2.0}, "250 °C": {"prefactor_THz": 31.0, "log10_of_the_rate_per_second": {"r²SCAN": -0.7, "HSE06": -1.4, "DD-PBE0": -1.6, "HISS": -2.1, "HSE06, relaxed": -1.5}, "range_in_decades": 1.4}, "400 °C": {"prefactor_THz": 31.0, "log10_of_the_rate_per_second": {"r²SCAN": 2.5, "HSE06": 1.9, "DD-PBE0": 1.7, "HISS": 1.4, "HSE06, relaxed": 1.9}, "range_in_decades": 1.1}}}, {"hop": "Cl moves to another place", "its_move_Å": 4.28, "its_metals": {"kept": "In", "lost": "Ga", "gained": "Ga"}, "saddles_on_the_way": 1, "film's_change": {"furthest_move": "Cl by 4.28 Å", "move_over_0.5_Å": "1 Cl and 3 O", "bonds_broken": "1 Ga–O", "bonds_made": "2 Ga–O"}, "saddle": {"its_unstable_mode_moves_most": "Cl", "its_anions": [{"atom": "Cl", "its_metals_(and_how_many_O_each_has)": "In at 2.38 Å (4 O), Ga at 2.39 Å (4 O), In at 2.82 Å (5 O)", "Bader_charge_e": -0.62}], "atoms_within_3.5_Å_of_the_moving_Cl_xyz": "Cl 0.00 0.00 0.00; In -1.05 0.67 2.03; Ga -0.01 -2.39 0.05; O -0.18 2.49 0.84; O -1.94 -1.92 0.20; O 1.92 -1.96 0.12; In -0.54 -0.09 -2.77; O 1.45 0.71 -2.33; Ga 2.27 -0.86 -1.49; O 0.68 -1.70 -2.21; O -1.25 1.83 -2.08; Ga -0.43 3.02 -0.92; O 0.24 -2.83 1.84; O 2.60 1.55 1.54", "imaginary_wavenumber_cm⁻¹": 41}, "end": {"it_is": "a chloride ion", "its_anions": [{"atom": "Cl", "its_metals_(and_how_many_O_each_has)": "In at 2.43 Å (4 O), Ga at 2.46 Å (5 O)", "Bader_charge_e": -0.64}]}, "end_over_the_start_eV": {"r²SCAN": 1.12, "HSE06": 1.14, "DD-PBE0": 1.16, "HISS": 1.27, "HSE06, relaxed": 1.13}, "barrier_eV": {"r²SCAN": 1.9, "HSE06": 1.93, "DD-PBE0": 1.97, "HISS": 2.09, "HSE06, relaxed": 1.93}, "barrier's_range_across_methods": {"eV": 0.19, "percent_of_their_mean": 10}, "zero-point_change_eV": -0.03, "rates": {"100 °C": {"prefactor_THz": 7.4, "log10_of_the_rate_per_second": {"r²SCAN": -12.8, "HSE06": -13.2, "DD-PBE0": -13.7, "HISS": -15.4, "HSE06, relaxed": -13.2}, "range_in_decades": 2.6}, "250 °C": {"prefactor_THz": 6.9, "log10_of_the_rate_per_second": {"r²SCAN": -5.5, "HSE06": -5.8, "DD-PBE0": -6.1, "HISS": -7.3, "HSE06, relaxed": -5.8}, "range_in_decades": 1.9}, "400 °C": {"prefactor_THz": 6.6, "log10_of_the_rate_per_second": {"r²SCAN": -1.4, "HSE06": -1.6, "DD-PBE0": -1.9, "HISS": -2.8, "HSE06, relaxed": -1.6}, "range_in_decades": 1.4}}}], "barriers_of_the_other_hops_that_were_found,_in_r²SCAN_at_the_lower_cutoff_eV": [2.17, 2.54, 2.91, 3.0, 3.12], "notes": ["While its hops were searched, it settled 0.08 eV under the first search's lowest form, in r²SCAN, and they start from there."]}], "note_on_the_runs": "A run of rough relaxations has up to four, with the time of all and the steps of the longest.", "run_times": ["rough r²SCAN relaxations of a search, in our DFT code, 12 runs (181 atoms): 115 to 1,527 s each on 4 vCPUs (AMD EPYC, Intel Xeon).", "rough r²SCAN bands, with their saddles and descents, in our DFT code, 42 runs (181 atoms): 481 to 5,058 s each on 4 vCPUs (AMD EPYC, AMD EPYC 9755, Intel Xeon).", "r²SCAN saddle search and single point, in our DFT code, 2 runs (181 atoms): 284 to 339 s each on 8 vCPUs (AMD EPYC).", "single points in HSE06, DD-PBE0, HISS, with the search for lower states, in our DFT code, 4 runs (181 atoms): 39 to 56 s each on one H100.", "HSE06 saddle search and single point, in our DFT code, 2 runs (181 atoms): 30 to 38 s each on one H100.", "r²SCAN relaxation and single point, in our DFT code, 2 runs (181 atoms): 302 to 434 s each on 8 vCPUs (AMD EPYC, Intel Xeon).", "HSE06 relaxation and single point, in our DFT code, 2 runs (181 atoms): 22 to 25 s each on one H100.", "the whole cell's rough r²SCAN force constants, by finite differences, in our DFT code, 3 runs (181 atoms): 208 to 221 s each on one H100."]}